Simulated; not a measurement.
{"series": "Single impacts of He at 15 eV on bare W(100), along the normal", "what_changes": "the aim", "about": "These values are gathered from the members' own records, and the series may have further members that aren't given here. A pair of members is compared in the methods that have both. The methods disagree on it if two put it in opposite orders, each by more than any stated margin, and it's otherwise too close to tell if one is within that margin. Signs are counted likewise. A percentage is null where the mean size is within the margin. Agreement between methods doesn't show that they're right.", "quantities": [{"quantity": "the share of its energy that the projectile takes away, in %", "methods_and_checks": ["Each value is from one trajectory of a neutral atom into a slab at rest, by Born–Oppenheimer dynamics in VASP in the functional that is named. In r²SCAN this method passed our check against measured scattering and trapping of noble gases on Pt and W, which doesn't test damage or sputtering. The periodic cells are small, which can change what leaves and the damage. Such cells were tested against much larger ones with Ar, on a learned potential. Where either cell lost an atom off its top, both lost as many in about 70%. The counts of broken bonds differed by 28% of their mean. Bonds are judged by distance."], "members": [{"member": "point 1 of an evenly scattered sequence", "note": "In r²SCAN: The He is reflected, and keeps 13.53 eV (90.2% of its energy). Nothing else leaves within 109 fs. No bond is left broken or new.", "r²SCAN": 90.2}, {"member": "point 2 of an evenly scattered sequence", "note": "In r²SCAN: The He is reflected, and keeps 13.49 eV (89.9% of its energy). Nothing else leaves within 99 fs. No bond is left broken or new.", "r²SCAN": 89.9}, {"member": "point 3 of an evenly scattered sequence", "note": "In r²SCAN: The He hasn't left by the end, when it's 6.4 Å beneath the host's top, with 0.6 eV of kinetic energy. Once relaxed it lies 6.4 Å beneath the host's top, 1.83 Å from the nearest W. Nothing leaves within 259 fs. Once relaxed, the slab's remaining atoms are within 0.2 Å of their places, and no bond between them is broken or new."}, {"member": "point 4 of an evenly scattered sequence", "note": "In r²SCAN: The He is reflected, and keeps 14.15 eV (94.3% of its energy). Nothing else leaves within 99 fs. No bond is left broken or new.", "r²SCAN": 94.3}, {"member": "point 5 of an evenly scattered sequence", "note": "In r²SCAN: The He is reflected, and keeps 9.58 eV (63.9% of its energy). Nothing else leaves within 145 fs. Its own record lists a doubt.", "r²SCAN": 63.9}, {"member": "point 6 of an evenly scattered sequence", "note": "In r²SCAN: The He is reflected, and keeps 14.12 eV (94.1% of its energy). Nothing else leaves within 100 fs. No bond is left broken or new.", "r²SCAN": 94.1}, {"member": "point 7 of an evenly scattered sequence", "note": "In r²SCAN: The He is reflected, and keeps 13.74 eV (91.6% of its energy). Nothing else leaves within 100 fs. No bond is left broken or new.", "r²SCAN": 91.6}, {"member": "point 8 of an evenly scattered sequence", "note": "In r²SCAN: The He is reflected, and keeps 13.89 eV (92.6% of its energy). Nothing else leaves within 97 fs. No bond is left broken or new.", "r²SCAN": 92.6}, {"member": "point 9 of an evenly scattered sequence", "note": "In r²SCAN: The He hasn't left by the end, when it's 1.1 Å beneath the host's top, with 0.4 eV of kinetic energy. Once relaxed it lies 4.6 Å above the host's top, 4.86 Å from the nearest W. Nothing leaves within 621 fs. Once relaxed, atoms of the slab that have moved by over 1 Å: 3 W (the deepest began 1.5 Å beneath the host's top), of which 2 took a like atom's place. The furthest move is 2.93 Å. Bonds between its remaining atoms that are broken: 14 W–W. New ones: 10 W–W (2.54 to 3.19 Å). Its own record lists a doubt."}, {"member": "point 10 of an evenly scattered sequence", "note": "In r²SCAN: The He is reflected, and keeps 14.23 eV (94.9% of its energy). Nothing else leaves within 99 fs. No bond is left broken or new.", "r²SCAN": 94.9}, {"member": "point 11 of an evenly scattered sequence", "note": "In r²SCAN: The He is reflected, and keeps 10.58 eV (70.6% of its energy). Nothing else leaves within 119 fs. Its own record lists a doubt.", "r²SCAN": 70.6}, {"member": "point 12 of an evenly scattered sequence", "note": "In r²SCAN: The He is reflected, and keeps 12.30 eV (82.0% of its energy). Nothing else leaves within 112 fs. No bond is left broken or new.", "r²SCAN": 82.0}, {"member": "point 13 of an evenly scattered sequence", "note": "In r²SCAN: The He is reflected, and keeps 13.04 eV (86.9% of its energy). Nothing else leaves within 103 fs. No bond is left broken or new.", "r²SCAN": 86.9}, {"member": "point 14 of an evenly scattered sequence", "note": "In r²SCAN: The He is reflected, and keeps 13.78 eV (91.9% of its energy). Nothing else leaves within 97 fs. No bond is left broken or new.", "r²SCAN": 91.9}, {"member": "point 15 of an evenly scattered sequence", "note": "In r²SCAN: The He is reflected, and keeps 13.00 eV (86.7% of its energy). Nothing else leaves within 126 fs. No bond is left broken or new.", "r²SCAN": 86.7}, {"member": "point 16 of an evenly scattered sequence", "note": "In r²SCAN: The He is reflected, and keeps 14.07 eV (93.8% of its energy). Nothing else leaves within 91 fs. No bond is left broken or new.", "r²SCAN": 93.8}, {"member": "point 17 of an evenly scattered sequence", "note": "In r²SCAN: The He is still trapped at the end, and once relaxed lies 8.4 Å beneath the host's top, 1.85 Å from the nearest W. Nothing leaves within 312 fs. Once relaxed, the slab's remaining atoms are within 0.2 Å of their places, and no bond between them is broken or new.", "r²SCAN": 0.0}, {"member": "point 18 of an evenly scattered sequence", "note": "In r²SCAN: The He is reflected, and keeps 13.46 eV (89.7% of its energy). Nothing else leaves within 114 fs. No bond is left broken or new.", "r²SCAN": 89.7}, {"member": "point 19 of an evenly scattered sequence", "note": "In r²SCAN: The He is reflected, and keeps 7.48 eV (49.9% of its energy). Nothing else leaves within 169 fs. Its own record lists a doubt.", "r²SCAN": 49.9}, {"member": "point 20 of an evenly scattered sequence", "note": "In r²SCAN: The He is reflected, and keeps 13.26 eV (88.4% of its energy). Nothing else leaves within 101 fs. No bond is left broken or new.", "r²SCAN": 88.4}, {"member": "point 21 of an evenly scattered sequence", "note": "In r²SCAN: The He is reflected, and keeps 14.39 eV (95.9% of its energy). Nothing else leaves within 113 fs. No bond is left broken or new.", "r²SCAN": 95.9}, {"member": "point 22 of an evenly scattered sequence", "note": "In r²SCAN: The He is reflected, and keeps 14.15 eV (94.3% of its energy). Nothing else leaves within 93 fs. No bond is left broken or new.", "r²SCAN": 94.3}, {"member": "point 23 of an evenly scattered sequence", "note": "In r²SCAN: The He is reflected, and keeps 11.31 eV (75.4% of its energy). Nothing else leaves within 125 fs. No bond is left broken or new.", "r²SCAN": 75.4}, {"member": "point 24 of an evenly scattered sequence", "note": "In r²SCAN: The He is reflected, and keeps 5.90 eV (39.3% of its energy). Nothing else leaves within 240 fs. No bond is left broken or new.", "r²SCAN": 39.3}, {"member": "point 25 of an evenly scattered sequence", "note": "In r²SCAN: The He is reflected, and keeps 13.61 eV (90.7% of its energy). Nothing else leaves within 114 fs. No bond is left broken or new.", "r²SCAN": 90.7}, {"member": "point 26 of an evenly scattered sequence", "note": "In r²SCAN: The He is reflected, and keeps 12.27 eV (81.8% of its energy). Nothing else leaves within 113 fs. No bond is left broken or new.", "r²SCAN": 81.8}, {"member": "point 27 of an evenly scattered sequence", "note": "In r²SCAN: The He is reflected, and keeps 14.22 eV (94.8% of its energy). Nothing else leaves within 96 fs. No bond is left broken or new. Its own record lists a doubt.", "r²SCAN": 94.8}, {"member": "point 28 of an evenly scattered sequence", "note": "In r²SCAN: The He is reflected, and keeps 14.41 eV (96.0% of its energy). Nothing else leaves within 110 fs. No bond is left broken or new.", "r²SCAN": 96.0}, {"member": "point 29 of an evenly scattered sequence", "note": "In r²SCAN: The He is reflected, and keeps 13.87 eV (92.4% of its energy). Nothing else leaves within 107 fs. No bond is left broken or new. Its own record lists a doubt.", "r²SCAN": 92.4}, {"member": "point 30 of an evenly scattered sequence", "note": "In r²SCAN: The He hasn't left by the end, when it's 1.3 Å beneath the host's top, with 0.0 eV of kinetic energy. Once relaxed it lies 6.8 Å above the host's top, 6.99 Å from the nearest W. Nothing leaves within 280 fs. Once relaxed, the slab's remaining atoms are within 0.1 Å of their places, and no bond between them is broken or new. Its own record lists a doubt."}, {"member": "point 31 of an evenly scattered sequence", "note": "In r²SCAN: The He is reflected, and keeps 14.07 eV (93.8% of its energy). Nothing else leaves within 106 fs. No bond is left broken or new.", "r²SCAN": 93.8}, {"member": "point 32 of an evenly scattered sequence", "note": "In r²SCAN: The He is reflected, and keeps 11.54 eV (76.9% of its energy). Nothing else leaves within 125 fs. No bond is left broken or new.", "r²SCAN": 76.9}]}, {"quantity": "the projectile's greatest depth beneath the host's highest atom, in Å", "methods_and_checks": ["Each value is from one trajectory of a neutral atom into a slab at rest, by Born–Oppenheimer dynamics in VASP in the functional that is named. In r²SCAN this method passed our check against measured scattering and trapping of noble gases on Pt and W, which doesn't test damage or sputtering."], "members": [{"member": "point 1 of an evenly scattered sequence", "r²SCAN": 0.41}, {"member": "point 2 of an evenly scattered sequence", "r²SCAN": 0.47}, {"member": "point 3 of an evenly scattered sequence", "r²SCAN": 6.83}, {"member": "point 4 of an evenly scattered sequence", "r²SCAN": -0.67}, {"member": "point 5 of an evenly scattered sequence", "note": "Its own record lists a doubt.", "r²SCAN": 0.66}, {"member": "point 6 of an evenly scattered sequence", "r²SCAN": -0.54}, {"member": "point 7 of an evenly scattered sequence", "r²SCAN": 0.41}, {"member": "point 8 of an evenly scattered sequence", "r²SCAN": 0.41}, {"member": "point 9 of an evenly scattered sequence", "note": "Its own record lists a doubt.", "r²SCAN": 3.18}, {"member": "point 10 of an evenly scattered sequence", "r²SCAN": -0.92}, {"member": "point 11 of an evenly scattered sequence", "note": "Its own record lists a doubt.", "r²SCAN": 0.87}, {"member": "point 12 of an evenly scattered sequence", "r²SCAN": 0.36}, {"member": "point 13 of an evenly scattered sequence", "r²SCAN": 0.55}, {"member": "point 14 of an evenly scattered sequence", "r²SCAN": 0.41}, {"member": "point 15 of an evenly scattered sequence", "r²SCAN": 0.45}, {"member": "point 16 of an evenly scattered sequence", "r²SCAN": -0.99}, {"member": "point 17 of an evenly scattered sequence", "r²SCAN": 6.79}, {"member": "point 18 of an evenly scattered sequence", "r²SCAN": 0.84}, {"member": "point 19 of an evenly scattered sequence", "note": "Its own record lists a doubt.", "r²SCAN": 1.97}, {"member": "point 20 of an evenly scattered sequence", "r²SCAN": 0.47}, {"member": "point 21 of an evenly scattered sequence", "r²SCAN": -0.77}, {"member": "point 22 of an evenly scattered sequence", "r²SCAN": -0.98}, {"member": "point 23 of an evenly scattered sequence", "r²SCAN": 1.23}, {"member": "point 24 of an evenly scattered sequence", "r²SCAN": 2.31}, {"member": "point 25 of an evenly scattered sequence", "r²SCAN": 0.51}, {"member": "point 26 of an evenly scattered sequence", "r²SCAN": 0.54}, {"member": "point 27 of an evenly scattered sequence", "note": "Its own record lists a doubt.", "r²SCAN": -0.94}, {"member": "point 28 of an evenly scattered sequence", "r²SCAN": -0.77}, {"member": "point 29 of an evenly scattered sequence", "note": "Its own record lists a doubt.", "r²SCAN": 0.63}, {"member": "point 30 of an evenly scattered sequence", "note": "Its own record lists a doubt.", "r²SCAN": 3.28}, {"member": "point 31 of an evenly scattered sequence", "r²SCAN": -0.37}, {"member": "point 32 of an evenly scattered sequence", "r²SCAN": 0.6}]}, {"quantity": "the greatest kinetic energy of any of the slab's atoms, in eV", "methods_and_checks": ["Each value is from one trajectory of a neutral atom into a slab at rest, by Born–Oppenheimer dynamics in VASP in the functional that is named. In r²SCAN this method passed our check against measured scattering and trapping of noble gases on Pt and W, which doesn't test damage or sputtering."], "members": [{"member": "point 1 of an evenly scattered sequence", "r²SCAN": 0.6}, {"member": "point 2 of an evenly scattered sequence", "r²SCAN": 0.87}, {"member": "point 3 of an evenly scattered sequence", "r²SCAN": 1.07}, {"member": "point 4 of an evenly scattered sequence", "r²SCAN": 0.54}, {"member": "point 5 of an evenly scattered sequence", "note": "Its own record lists a doubt.", "r²SCAN": 2.12}, {"member": "point 6 of an evenly scattered sequence", "r²SCAN": 0.44}, {"member": "point 7 of an evenly scattered sequence", "r²SCAN": 0.9}, {"member": "point 8 of an evenly scattered sequence", "r²SCAN": 0.95}, {"member": "point 9 of an evenly scattered sequence", "note": "Its own record lists a doubt.", "r²SCAN": 2.03}, {"member": "point 10 of an evenly scattered sequence", "r²SCAN": 0.8}, {"member": "point 11 of an evenly scattered sequence", "note": "Its own record lists a doubt.", "r²SCAN": 1.18}, {"member": "point 12 of an evenly scattered sequence", "r²SCAN": 0.93}, {"member": "point 13 of an evenly scattered sequence", "r²SCAN": 1.1}, {"member": "point 14 of an evenly scattered sequence", "r²SCAN": 0.98}, {"member": "point 15 of an evenly scattered sequence", "r²SCAN": 0.53}, {"member": "point 16 of an evenly scattered sequence", "r²SCAN": 0.93}, {"member": "point 17 of an evenly scattered sequence", "r²SCAN": 1.34}, {"member": "point 18 of an evenly scattered sequence", "r²SCAN": 0.64}, {"member": "point 19 of an evenly scattered sequence", "note": "Its own record lists a doubt.", "r²SCAN": 1.54}, {"member": "point 20 of an evenly scattered sequence", "r²SCAN": 0.99}, {"member": "point 21 of an evenly scattered sequence", "r²SCAN": 0.57}, {"member": "point 22 of an evenly scattered sequence", "r²SCAN": 0.87}, {"member": "point 23 of an evenly scattered sequence", "r²SCAN": 1.41}, {"member": "point 24 of an evenly scattered sequence", "r²SCAN": 1.37}, {"member": "point 25 of an evenly scattered sequence", "r²SCAN": 0.45}, {"member": "point 26 of an evenly scattered sequence", "r²SCAN": 1.18}, {"member": "point 27 of an evenly scattered sequence", "note": "Its own record lists a doubt.", "r²SCAN": 0.78}, {"member": "point 28 of an evenly scattered sequence", "r²SCAN": 0.58}, {"member": "point 29 of an evenly scattered sequence", "note": "Its own record lists a doubt.", "r²SCAN": 0.64}, {"member": "point 30 of an evenly scattered sequence", "note": "Its own record lists a doubt.", "r²SCAN": 1.27}, {"member": "point 31 of an evenly scattered sequence", "r²SCAN": 0.48}, {"member": "point 32 of an evenly scattered sequence", "r²SCAN": 1.17}]}, {"quantity": "the potential energy at the step with the greatest force on the projectile, in eV", "methods_and_checks": ["Single points in VASP on structures from one r²SCAN trajectory for each member, counted from the slab at rest and the projectile far away. All the methods share those structures, and what an impact leaves is partly chance, so their agreement doesn't make a jump between members a trend. No such energy has been checked against a measurement."], "members": [{"member": "point 1 of an evenly scattered sequence", "r²SCAN": 10.06, "r²SCAN+rVV10": 9.98, "PBEsol": 9.6, "RPBE": 10.44}, {"member": "point 2 of an evenly scattered sequence", "r²SCAN": 13.19, "r²SCAN+rVV10": 13.14, "PBEsol": 12.69, "RPBE": 13.59}, {"member": "point 3 of an evenly scattered sequence", "r²SCAN": 12.84, "r²SCAN+rVV10": 12.78, "PBEsol": 12.33, "RPBE": 13.32}, {"member": "point 4 of an evenly scattered sequence", "r²SCAN": 9.76, "r²SCAN+rVV10": 9.71, "PBEsol": 9.34, "RPBE": 10.11}, {"member": "point 5 of an evenly scattered sequence", "note": "Its own record lists a doubt.", "r²SCAN": 11.69, "r²SCAN+rVV10": 11.63, "PBEsol": 11.2, "RPBE": 12.18}, {"member": "point 6 of an evenly scattered sequence", "r²SCAN": 9.34, "r²SCAN+rVV10": 9.3, "PBEsol": 8.94, "RPBE": 9.66}, {"member": "point 7 of an evenly scattered sequence", "r²SCAN": 13.43, "r²SCAN+rVV10": 13.38, "PBEsol": 12.92, "RPBE": 13.85}, {"member": "point 8 of an evenly scattered sequence", "r²SCAN": 13.96, "r²SCAN+rVV10": 13.91, "PBEsol": 13.45, "RPBE": 14.36}, {"member": "point 9 of an evenly scattered sequence", "note": "Its own record lists a doubt.", "r²SCAN": 11.16, "r²SCAN+rVV10": 10.93, "PBEsol": 10.41, "RPBE": 11.39}, {"member": "point 10 of an evenly scattered sequence", "r²SCAN": 11.92, "r²SCAN+rVV10": 11.89, "PBEsol": 11.52, "RPBE": 12.29}, {"member": "point 11 of an evenly scattered sequence", "note": "Its own record lists a doubt.", "r²SCAN": 12.71, "r²SCAN+rVV10": 12.65, "PBEsol": 12.12, "RPBE": 13.14}, {"member": "point 12 of an evenly scattered sequence", "r²SCAN": 11.77, "r²SCAN+rVV10": 11.72, "PBEsol": 11.28, "RPBE": 12.27}, {"member": "point 13 of an evenly scattered sequence", "r²SCAN": 14.5, "r²SCAN+rVV10": 14.45, "PBEsol": 13.98, "RPBE": 14.98}, {"member": "point 14 of an evenly scattered sequence", "r²SCAN": 14.26, "r²SCAN+rVV10": 14.21, "PBEsol": 13.74, "RPBE": 14.68}, {"member": "point 15 of an evenly scattered sequence", "r²SCAN": 10.68, "r²SCAN+rVV10": 10.63, "PBEsol": 10.18, "RPBE": 11.16}, {"member": "point 16 of an evenly scattered sequence", "r²SCAN": 13.16, "r²SCAN+rVV10": 13.12, "PBEsol": 12.77, "RPBE": 13.54}, {"member": "point 17 of an evenly scattered sequence", "r²SCAN": 11.92, "r²SCAN+rVV10": 11.87, "PBEsol": 11.38, "RPBE": 12.41}, {"member": "point 18 of an evenly scattered sequence", "r²SCAN": 11.41, "r²SCAN+rVV10": 11.36, "PBEsol": 10.92, "RPBE": 11.85}, {"member": "point 19 of an evenly scattered sequence", "note": "Its own record lists a doubt.", "r²SCAN": 13.25, "r²SCAN+rVV10": 13.19, "PBEsol": 12.74, "RPBE": 13.75}, {"member": "point 20 of an evenly scattered sequence", "r²SCAN": 14.11, "r²SCAN+rVV10": 14.06, "PBEsol": 13.59, "RPBE": 14.57}, {"member": "point 21 of an evenly scattered sequence", "r²SCAN": 10.08, "r²SCAN+rVV10": 10.03, "PBEsol": 9.67, "RPBE": 10.42}, {"member": "point 22 of an evenly scattered sequence", "r²SCAN": 12.79, "r²SCAN+rVV10": 12.76, "PBEsol": 12.39, "RPBE": 13.15}, {"member": "point 23 of an evenly scattered sequence", "r²SCAN": 14.08, "r²SCAN+rVV10": 14.02, "PBEsol": 13.54, "RPBE": 14.5}, {"member": "point 24 of an evenly scattered sequence", "r²SCAN": 13.02, "r²SCAN+rVV10": 12.96, "PBEsol": 12.46, "RPBE": 13.43}, {"member": "point 25 of an evenly scattered sequence", "r²SCAN": 6.38, "r²SCAN+rVV10": 6.33, "PBEsol": 5.97, "RPBE": 6.75}, {"member": "point 26 of an evenly scattered sequence", "r²SCAN": 13.53, "r²SCAN+rVV10": 13.47, "PBEsol": 13.01, "RPBE": 14.01}, {"member": "point 27 of an evenly scattered sequence", "note": "Its own record lists a doubt.", "r²SCAN": 12.1, "r²SCAN+rVV10": 12.06, "PBEsol": 11.7, "RPBE": 12.46}, {"member": "point 28 of an evenly scattered sequence", "r²SCAN": 9.97, "r²SCAN+rVV10": 9.94, "PBEsol": 9.6, "RPBE": 10.33}, {"member": "point 29 of an evenly scattered sequence", "note": "Its own record lists a doubt.", "r²SCAN": 11.39, "r²SCAN+rVV10": 11.34, "PBEsol": 10.9, "RPBE": 11.81}, {"member": "point 30 of an evenly scattered sequence", "note": "Its own record lists a doubt.", "r²SCAN": 13.54, "r²SCAN+rVV10": 13.44, "PBEsol": 12.94, "RPBE": 13.91}, {"member": "point 31 of an evenly scattered sequence", "r²SCAN": 8.92, "r²SCAN+rVV10": 8.88, "PBEsol": 8.5, "RPBE": 9.29}, {"member": "point 32 of an evenly scattered sequence", "r²SCAN": 11.53, "r²SCAN+rVV10": 11.47, "PBEsol": 11.03, "RPBE": 11.91}], "agreement": {"margin": 0.2, "all methods": {"on_each_member's_sign": {"agree": 32, "disagree": 0}, "on_each_pair's_order": {"agree": 458, "disagree": 0, "too_close_to_tell": 38}}, "r²SCAN+rVV10 against r²SCAN": {"on_each_member's_sign": {"agree": 32, "disagree": 0}, "on_each_pair's_order": {"agree": 464, "disagree": 0, "too_close_to_tell": 32}, "mean_difference": -0.0575, "mean_absolute_difference_as_percent_of_the_mean_size": 0.5, "mean_absolute_difference_in_changes_between_members_as_percent_of_their_mean_size": 1.2}, "PBEsol against r²SCAN": {"on_each_member's_sign": {"agree": 32, "disagree": 0}, "on_each_pair's_order": {"agree": 460, "disagree": 0, "too_close_to_tell": 36}, "mean_difference": -0.489, "mean_absolute_difference_as_percent_of_the_mean_size": 4.1, "mean_absolute_difference_in_changes_between_members_as_percent_of_their_mean_size": 4.0}, "RPBE against r²SCAN": {"on_each_member's_sign": {"agree": 32, "disagree": 0}, "on_each_pair's_order": {"agree": 462, "disagree": 0, "too_close_to_tell": 34}, "mean_difference": 0.408, "mean_absolute_difference_as_percent_of_the_mean_size": 3.4, "mean_absolute_difference_in_changes_between_members_as_percent_of_their_mean_size": 3.4}}}, {"quantity": "the lasting energy of the relaxed slab and of all that left it, in eV", "methods_and_checks": ["Single points in VASP on structures from one r²SCAN trajectory for each member, counted from the slab at rest and the projectile far away. All the methods share those structures, and what an impact leaves is partly chance, so their agreement doesn't make a jump between members a trend. No such energy has been checked against a measurement. The periodic cells are small, which can change what leaves and the damage. Such cells were tested against much larger ones with Ar, on a learned potential. Where either cell lost an atom off its top, both lost as many in about 70%. The counts of broken bonds differed by 28% of their mean. Bonds are judged by distance."], "members": [{"member": "point 1 of an evenly scattered sequence", "note": "No bond is left broken or new."}, {"member": "point 2 of an evenly scattered sequence", "note": "No bond is left broken or new."}, {"member": "point 3 of an evenly scattered sequence", "note": "One k-point couples the damage to its periodic images, so each method's value includes +0.08 eV, by which a shifted 2×2 mesh changes r²SCAN's on the same structures.", "r²SCAN": 6.23, "r²SCAN+rVV10": 6.19, "PBEsol": 5.86, "RPBE": 6.52}, {"member": "point 4 of an evenly scattered sequence", "note": "No bond is left broken or new."}, {"member": "point 5 of an evenly scattered sequence", "note": "It's left out, since the top layer's zigzag seems only to have turned by 90°, which costs nothing. Its own record lists a doubt."}, {"member": "point 6 of an evenly scattered sequence", "note": "No bond is left broken or new."}, {"member": "point 7 of an evenly scattered sequence", "note": "No bond is left broken or new."}, {"member": "point 8 of an evenly scattered sequence", "note": "No bond is left broken or new."}, {"member": "point 9 of an evenly scattered sequence", "note": "One k-point couples the damage to its periodic images, so each method's value includes +0.00 eV, by which a shifted 2×2 mesh changes r²SCAN's on the same structures. Its own record lists a doubt.", "r²SCAN": 0.28, "r²SCAN+rVV10": 0.37, "PBEsol": 0.26, "RPBE": 0.1}, {"member": "point 10 of an evenly scattered sequence", "note": "No bond is left broken or new."}, {"member": "point 11 of an evenly scattered sequence", "note": "It's left out, since the top layer's zigzag seems only to have turned by 90°, which costs nothing. Its own record lists a doubt."}, {"member": "point 12 of an evenly scattered sequence", "note": "No bond is left broken or new."}, {"member": "point 13 of an evenly scattered sequence", "note": "No bond is left broken or new."}, {"member": "point 14 of an evenly scattered sequence", "note": "No bond is left broken or new."}, {"member": "point 15 of an evenly scattered sequence", "note": "No bond is left broken or new."}, {"member": "point 16 of an evenly scattered sequence", "note": "No bond is left broken or new."}, {"member": "point 17 of an evenly scattered sequence", "note": "One k-point couples the damage to its periodic images, so each method's value includes +0.09 eV, by which a shifted 2×2 mesh changes r²SCAN's on the same structures.", "r²SCAN": 5.83, "r²SCAN+rVV10": 5.8, "PBEsol": 5.59, "RPBE": 6.14}, {"member": "point 18 of an evenly scattered sequence", "note": "No bond is left broken or new."}, {"member": "point 19 of an evenly scattered sequence", "note": "It's left out, since the top layer's zigzag seems only to have turned by 90°, which costs nothing. Its own record lists a doubt."}, {"member": "point 20 of an evenly scattered sequence", "note": "No bond is left broken or new."}, {"member": "point 21 of an evenly scattered sequence", "note": "No bond is left broken or new."}, {"member": "point 22 of an evenly scattered sequence", "note": "No bond is left broken or new."}, {"member": "point 23 of an evenly scattered sequence", "note": "No bond is left broken or new."}, {"member": "point 24 of an evenly scattered sequence", "note": "No bond is left broken or new."}, {"member": "point 25 of an evenly scattered sequence", "note": "No bond is left broken or new."}, {"member": "point 26 of an evenly scattered sequence", "note": "No bond is left broken or new."}, {"member": "point 27 of an evenly scattered sequence", "note": "No bond is left broken or new. Its own record lists a doubt."}, {"member": "point 28 of an evenly scattered sequence", "note": "No bond is left broken or new."}, {"member": "point 29 of an evenly scattered sequence", "note": "No bond is left broken or new. Its own record lists a doubt."}, {"member": "point 30 of an evenly scattered sequence", "note": "One k-point couples the damage to its periodic images, so each method's value includes -0.01 eV, by which a shifted 2×2 mesh changes r²SCAN's on the same structures. Its own record lists a doubt.", "r²SCAN": -0.01, "r²SCAN+rVV10": -0.02, "PBEsol": -0.03, "RPBE": 0.01}, {"member": "point 31 of an evenly scattered sequence", "note": "No bond is left broken or new."}, {"member": "point 32 of an evenly scattered sequence", "note": "No bond is left broken or new."}], "agreement": {"margin": 0.3, "all methods": {"on_each_member's_sign": {"agree": 2, "disagree": 0, "too_close_to_tell": 2}, "on_each_pair's_order": {"agree": 4, "disagree": 0, "too_close_to_tell": 2}}, "r²SCAN+rVV10 against r²SCAN": {"on_each_member's_sign": {"agree": 2, "disagree": 0, "too_close_to_tell": 2}, "on_each_pair's_order": {"agree": 5, "disagree": 0, "too_close_to_tell": 1}, "mean_difference": 0.0025, "mean_absolute_difference_as_percent_of_the_mean_size": 1.4, "mean_absolute_difference_in_changes_between_members_as_percent_of_their_mean_size": 1.7}, "PBEsol against r²SCAN": {"on_each_member's_sign": {"agree": 2, "disagree": 0, "too_close_to_tell": 2}, "on_each_pair's_order": {"agree": 4, "disagree": 0, "too_close_to_tell": 2}, "mean_difference": -0.163, "mean_absolute_difference_as_percent_of_the_mean_size": 5.3, "mean_absolute_difference_in_changes_between_members_as_percent_of_their_mean_size": 5.2}, "RPBE against r²SCAN": {"on_each_member's_sign": {"agree": 2, "disagree": 0, "too_close_to_tell": 2}, "on_each_pair's_order": {"agree": 5, "disagree": 0, "too_close_to_tell": 1}, "mean_difference": 0.11, "mean_absolute_difference_as_percent_of_the_mean_size": 6.5, "mean_absolute_difference_in_changes_between_members_as_percent_of_their_mean_size": 7.2}}}]}